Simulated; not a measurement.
{"formula": "Ba3Pb2SbO9", "space_group": "P-1", "property": "orbital make-up of the electronic states", "method": {"name": "r²SCAN, with Löwdin's projections of the states", "program": "our DFT code", "known_error": "In our tests on 61 crystals, our DFT code and VASP agreed within 0.05 eV on a centre and 1 point on a share nine times in ten, but another choice of orbitals often changes a share by 10 to 60% of itself, and typically moves a centre by 0.1 eV, or by 0.3 for an early metal's d and 0.7 for a metal's p."}, "notes": ["Our DFT code projects the states on free atoms' orbitals, made orthogonal by Löwdin's method, and our own script averages over energy, so counts and shares are approximate.", "A shell's centre is the mean energy of the middle 80% of its filled states, over all its element's atoms, and its marks are the means around their 10% and 90% points. Its count includes its share of the bonds, so a formally empty shell has one too.", "What a shell has below the lowest energy that is counted, as in the 2s bands of N, O and F, is left out, so its count can be short.", "Energies are from the Fermi level, and states are counted down to −12 eV, or −17 for Ba 5p, Pb 6s and Sb 5s. A shell may have gaps between its marks, so its centre is a mean and needn't be a level. Weight in a distant band can pull a mark far out, and the centre too.", "Densities of states are of both spins, and are converged to about 5%, except beside narrow peaks and in dips. Those at the Fermi level are averaged over about 0.1 eV, so beside a steep edge they take in its tail.", "The rest of the states lies in shells that aren't named, such as most elements' outer s, or in no orbital, as between the atoms. Most metals' empty p shells aren't projected on, so their neighbours' counts and shares take in part of that weight.", "The empty d shell of Ba is projected on for the shares, and not for the counts.", "The d shell of Ba is wide enough to take in part of the neighbours' states, so its weight at the Fermi level can be too high.", "These states are calculated without spin–orbit coupling, which would split Ba 5p, Pb 6p and Sb 5p."], "caution": "The crystal's structure or ground state is in some doubt; see the notes after the results.", "structure": {"cell": {"a": 6.019, "b": 6.021, "c": 13.559, "alpha": 77.19, "beta": 77.28, "gamma": 90}, "sites": [["Ba", "2i", 0.085, 0.5838, 0.8312], ["Ba", "2i", 0.2499, 0.7507, 0.5], ["Ba", "2i", 0.4153, 0.9148, 0.1688], ["Pb", "1a", 0, 0, 0], ["Pb", "1e", 0.5, 0.5, 0], ["Pb", "2i", 0.3319, 0.332, 0.3361], ["Sb", "2i", 0.167, 0.1671, 0.6659], ["O", "2i", 0.0401, 0.5718, 0.3397], ["O", "2i", 0.0901, 0.0985, 0.8208], ["O", "2i", 0.0917, 0.0426, 0.334], ["O", "2i", 0.1983, 0.2929, 0.0024], ["O", "2i", 0.2451, 0.2362, 0.5089], ["O", "2i", 0.2952, 0.8017, 0.9977], ["O", "2i", 0.3768, 0.9085, 0.6661], ["O", "2i", 0.4159, 0.4239, 0.1683], ["O", "2i", 0.4281, 0.3796, 0.6605]], "relaxed_in": "r²SCAN", "starting_structure": "a guess, made by putting other elements into another crystal's structure, and relaxing or resizing it with learned potentials"}, "values": {"filled_shells": {"Ba 5p": {"electrons_per_atom": 5.9, "centre_eV": -12.28, "lower_mark_eV": -12.5, "upper_mark_eV": -11.8}, "Pb 6s": {"electrons_per_atom": 1.1, "centre_eV": -7.66, "lower_mark_eV": -10.2, "upper_mark_eV": -1.3}, "Pb 6p": {"electrons_per_atom": 0.9, "centre_eV": -4.88, "lower_mark_eV": -7.2, "upper_mark_eV": -3.1}, "Sb 5s": {"electrons_per_atom": 0.7, "centre_eV": -9.09, "lower_mark_eV": -10.9, "upper_mark_eV": -4.6}, "Sb 5p": {"electrons_per_atom": 1.1, "centre_eV": -5.7, "lower_mark_eV": -7.5, "upper_mark_eV": -3.7}, "O 2p": {"electrons_per_atom": 5.1, "centre_eV": -3.29, "lower_mark_eV": -6.2, "upper_mark_eV": -2.2}}, "states_at_the_fermi_level_per_eV_per_atom": 0.083, "mean_states_per_eV_per_atom_in_ranges_from_the_fermi_level": {"−1.5 to 0 eV": 0.043, "−0.3 to 0 eV": 0.072, "0 to 0.3 eV": 0.095, "0 to 1.5 eV": 0.08}, "shares_at_the_fermi_level_percent": {"O 2p": 47, "Pb 6s": 34, "Sb 5p": 3, "Pb 6p": 3, "Sb 5s": 3, "Ba 5d": 1, "the rest": 9}, "states_at_the_fermi_level_per_eV_per_atom_of_its_element": {"Ba 5d": 0.005, "Pb 6s": 0.21, "Pb 6p": 0.017, "Sb 5s": 0.033, "Sb 5p": 0.042, "O 2p": 0.065}}, "ground_state": {"method": "r²SCAN", "program": "our DFT code", "energy_above_hull_meV_per_atom": 0, "magnetic_order": "none"}, "notes_on_the_results": {"notes": ["Within 1.5 eV of the Fermi level the density of states, per eV and atom and averaged over about 0.1 eV, is highest (0.11) at +1.20 eV. It stays above half of that from −0.38 to +1.43 eV. Within 1.5 eV of the Fermi level it is lowest (0.018) at the lower end of that range.", "The remaining notes are on the crystal's structure and ground state.", "By the formula's charges, its Sb has a partly filled s shell, so in the real crystal those ions may split into two valences and open a gap. In our tests BaBiO₃, SrBiO₃ and BiO₂ were metals with one Bi site, but had gaps in lower forms with two."]}, "run_times": {"this_property": ["Our DFT code, r²SCAN single point with density of states, 2 runs (30 atoms, 108 k-points, 605-point k-mesh for the density of states): 5.0 to 5.5 min each on 16 vCPUs (Intel Xeon).", "Of these, the runs added for the analysis of the shells (methods run: r²SCAN) used 89 vCPU-minutes.", "Of these, the runs added for the analysis of the Fermi level (methods run: r²SCAN) used 80 vCPU-minutes.", "A calculation may also rest on runs that weren't added for it."]}}